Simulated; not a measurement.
{"formula": "Ag2ZnSiTe4", "space_group": "I-42m", "property": "band gap", "method": {"name": "HSE06, without phonons or spin–orbit coupling, but for the values that name the coupling", "program": "dft", "known_error": "In our tests on 80 compounds of Cu or Ag, HSE06 missed the measured gap by 0.35 eV on average, and was usually too narrow."}, "notes": ["The change that spin–orbit coupling makes to the gap is from HSE06 made self-consistent with it.", "The remaining notes are on the crystal's structure and ground state.", "The ground state's two gaps alone don't show whether spin–orbit coupling has inverted the bands."], "structure": {"cell": {"a": 6.047, "c": 12.875}, "sites": [["Ag", "4d", 0, 0.5, 0.25], ["Zn", "2a", 0, 0, 0], ["Si", "2b", 0, 0, 0.5], ["Te", "8i", 0.2402, 0.2402, 0.3837]], "relaxed_in": "r²SCAN+rVV10", "starting_structure": "a guess, made by putting other elements into a structure that a learned potential had relaxed, and scaling its cell"}, "values": {"band_gap_eV": 0.96, "gap_type": "direct", "valence_top_at": "Γ", "conduction_bottom_at": "Γ", "least_direct_gap_eV": 0.96, "band_gap_with_spin_orbit_eV": 0.72, "least_direct_gap_with_spin_orbit_eV": 0.72}, "ground_state": {"method": "r²SCAN+rVV10", "program": "dft", "energy_above_hull_meV_per_atom": 33, "band_gap_eV": 0.49, "band_gap_with_spin_orbit_eV": 0.3, "magnetic_order": "none"}, "run_times": {"this_property": ["HSE06 single point with band energies (8 atoms, 75 k-points, bands at 2 k-points): 34 s on 16 vCPUs (AMD EPYC).", "HSE06 single point (8 atoms, 75 k-points): 45 s on 16 vCPUs (AMD EPYC).", "HSE06+SOC single point (8 atoms, 75 k-points): 2.2 min on 16 vCPUs (AMD EPYC).", "HSE06+SOC single point with band energies (8 atoms, 75 k-points, bands at 3 k-points): 3.7 min on 32 vCPUs (AMD EPYC).", "Together these used 2.9 vCPU-hours."]}}